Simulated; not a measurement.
{"series": "Adsorption of SiMe4 on rutile SnO₂(110)", "what_changes": "how the surface is ended", "about": "These values are gathered from the members' own records, and the series may have further members that aren't given here. A pair of members is compared in the methods that have both. The methods disagree on it if two put it in opposite orders, each by more than any stated margin, and it's otherwise too close to tell if one is within that margin. Signs are counted likewise. A percentage is null where the mean size is within the margin. Agreement between methods doesn't show that they're right.", "quantities": [{"quantity": "adsorption energy, in eV", "methods_and_checks": ["Plane-wave PAW DFT, with one adsorbate in a periodic slab's cell. A learned potential proposed the poses, r²SCAN+rVV10 relaxed the best, and the other functionals took its lowest structure, which they relaxed again on metals and left as it was elsewhere, so another form may be lower in them. Each value is for the lowest structure found in which the adsorbate stays whole, counted from the clean slab and the free adsorbate, and is negative for binding. A member that reacted in every start, or in effect in its lowest structure, is missing. Reactions weren't searched for and no barrier was calculated, so a member with no remark on a lower product may be only metastable too. Members can also differ in their cell, as each one's coverage shows, and unlike surfaces in their slab's thickness and in how fully they're ended."], "members": [{"member": "bare rutile SnO₂(110)", "note": "0.8 per nm²; C partly bonded to the surface's Sn at 2.83 Å; its class is unchecked against measurements; its own record has a doubt", "r²SCAN+rVV10": -1.17, "rev-vdW-DF2": -0.9, "RPBE-D3": -0.81, "HSE06-D3": -1.25, "ωB97M-V": -1.24}, {"member": "fluorinated rutile SnO₂(110), with 4.7 terminal F and 4.7 bridging F per nm²", "note": "0.8 per nm²; no bond to the surface; the search also met a lower product of a reaction, at -2.20 eV in r²SCAN+rVV10; that product may have a partly filled band, so its energy may depend more than usual on the coverage; its class is unchecked against measurements; its own record has a doubt", "r²SCAN+rVV10": -0.51, "rev-vdW-DF2": -0.5, "RPBE-D3": -0.49, "HSE06-D3": -0.49}, {"member": "hydroxylated rutile SnO₂(110), with 4.7 terminal OH and 4.7 bridging OH per nm²", "note": "0.8 per nm²; no bond to the surface; its class is unchecked against measurements", "r²SCAN+rVV10": -0.43, "rev-vdW-DF2": -0.36, "RPBE-D3": -0.41, "HSE06-D3": -0.5, "ωB97M-V": -0.45}], "agreement": {"margin": 0.05, "all methods": {"on_each_member's_sign": {"agree": 3, "disagree": 0}, "on_each_pair's_order": {"agree": 2, "disagree": 0, "too_close_to_tell": 1}}, "rev-vdW-DF2 against r²SCAN+rVV10": {"on_each_member's_sign": {"agree": 3, "disagree": 0}, "on_each_pair's_order": {"agree": 3, "disagree": 0}, "mean_difference": 0.117, "mean_absolute_difference_as_percent_of_the_mean_size": 16.6, "mean_absolute_difference_in_changes_between_members_as_percent_of_their_mean_size": 35.1}, "RPBE-D3 against r²SCAN+rVV10": {"on_each_member's_sign": {"agree": 3, "disagree": 0}, "on_each_pair's_order": {"agree": 3, "disagree": 0}, "mean_difference": 0.133, "mean_absolute_difference_as_percent_of_the_mean_size": 19.0, "mean_absolute_difference_in_changes_between_members_as_percent_of_their_mean_size": 45.9}, "HSE06-D3 against r²SCAN+rVV10": {"on_each_member's_sign": {"agree": 3, "disagree": 0}, "on_each_pair's_order": {"agree": 2, "disagree": 0, "too_close_to_tell": 1}, "mean_difference": -0.0433, "mean_absolute_difference_as_percent_of_the_mean_size": 8.1, "mean_absolute_difference_in_changes_between_members_as_percent_of_their_mean_size": 13.5}, "ωB97M-V against r²SCAN+rVV10": {"on_each_member's_sign": {"agree": 2, "disagree": 0}, "on_each_pair's_order": {"agree": 1, "disagree": 0}, "mean_difference": -0.045, "mean_absolute_difference_as_percent_of_the_mean_size": 5.6, "mean_absolute_difference_in_changes_between_members_as_percent_of_their_mean_size": 6.8}}}]}